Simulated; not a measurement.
{"property": "segregation of a dopant, solute or vacancy to a planar fault", "host": "Ge", "host_structure": "diamond-cubic", "fault": "coherent twin boundary on (1 1 1)", "guest": "interstitial Ar, neutral", "series": ["Interstitials at the coherent twin boundary on (1 1 1) in diamond-cubic Ge"], "definition": "A segregation energy is that of the cell with the guest at a site, less that with it at the reference, 6.2 Å from the fault's middle. A negative one means that the fault binds the guest. The record is for this charge alone, which needn't be the stable one.", "method": "r²SCAN in VASP 6.6.1, with plane waves and PAW, in a fixed periodic cell of 240 sites, in which the faults lie 16 Å apart and the guest 13.9 Å from its images. The learned potential PET-MAD, which knows no charge, relaxed 17 starts, in the empty spheres and bonds near the fault and far from it. r²SCAN relaxed every atom from 8 starts, among them the potential's lowest forms, shaken and without symmetry. It took the PAW files Ge and Ar, and our own optimiser moved the atoms. Any Bader charges are critic2's, on VASP's grid, and any moments are within the PAW spheres. The plane waves had a cutoff of 350 eV, with Gaussian smearing of 0.01 eV, and energies are taken to zero width. The k-mesh was 2×2×1, shifted off Γ. Each final structure was run with and without spin, unless it had closed shells and a gap of over 0.4 eV, and the lower state kept. HSE06 and PBEsol repeated the main sites as single points on r²SCAN's structures, at 350 and 350 eV. The structures were scaled by 1.004 for PBEsol, which brings the pure host to that functional's own volume. HSE06 began from r²SCAN's spin, at the one k-point (¼, ¼, ¼) and with a coarser grid for the orbitals, and its energies add r²SCAN's change from those to its own mesh and grid. There is no spin–orbit coupling, and no vibration or temperature. Neighbours are listed out to 3.00 Å, or to 1.22 times the nearest one's distance if that is more. The clean fault's and the perfect crystal's values are from smaller cells, with their own meshes and cutoffs.", "known_errors": "No segregation energy has been checked against a measurement. Wider or longer cells moved ten guests' energies by 0.003 eV (3%) on average, and at most by 0.019. A search with about three times the starts, and harder shakes, changed one of 32 cases drawn at random by over 0.01 eV: an interstitial H, by 0.08. None of those guests had a lone pair. Any checks and tests that are quoted were made in another program, our DFT code, on like cells. On 33 cases in semiconductors, the two programs' segregation energies differed on average by 0.005 eV (2%) in r²SCAN and 0.004 (2%) in HSE06, and at most by 0.04 of 1.5 eV.", "segregation_energy_on_the_lowest_site_found_in_the_fault's_own_layers_eV": {"r2SCAN": -1.453, "HSE06": -1.421, "PBEsol": -1.296}, "agreement": "The methods agree on the sign. They span 0.157, or 11% of their mean size.", "sites": [{"height_ang": 0.0, "segregation_energy_eV": {"r2SCAN": -1.453, "HSE06": -1.421, "PBEsol": -1.296}, "r2SCAN": {"neighbours_ang": "6 Ge at 2.780, 6 Ge at 3.128", "bader_charge_e": -0.2, "gap_on_a_mesh_that_misses_the_band_edges_eV": 0.92}}, {"height_ang": -2.88, "segregation_energy_eV": {"r2SCAN": 0.007}, "r2SCAN": {"neighbours_ang": "4 Ge at 2.661, 6 Ge at 2.929", "bader_charge_e": -0.2, "gap_on_a_mesh_that_misses_the_band_edges_eV": 0.9}}, {"height_ang": -6.16, "role": "the reference", "stands_at_eV": 0.0, "r2SCAN": {"neighbours_ang": "4 Ge at 2.660, 6 Ge at 2.929", "bader_charge_e": -0.2, "gap_on_a_mesh_that_misses_the_band_edges_eV": 0.91}}, {"height_ang": 6.97, "segregation_energy_eV": {"r2SCAN": 0.002}, "r2SCAN": {"neighbours_ang": "4 Ge at 2.660, 6 Ge at 2.929", "bader_charge_e": -0.2, "gap_on_a_mesh_that_misses_the_band_edges_eV": 0.91}}], "relaxation_volume_at_the_reference_from_the_cell's_pressure_r2SCAN_ang3": 30.0, "clean_fault_r2SCAN": {"energy_mJ_per_m2": 33.8, "expansion_along_the_normal_ang": 0.009, "volume_for_each_site_ang3": 22.92}, "perfect_crystal_r2SCAN": {"space_group": "Fd-3m (227)", "unstrained_cell_to_which_the_indices_refer": {"a_ang": 5.68, "b_ang": 5.68, "c_ang": 5.68, "alpha": 90.0, "beta": 90.0, "gamma": 90.0}, "bulk_modulus_at_fixed_shape_and_sites_GPa": 73, "unstrained_gap_on_its_own_denser_mesh_eV": 0.37}, "structures_r2SCAN": {"about": "The atoms are those nearest the guest, in Å from it, with z along the fault's normal.", "cell_ang": [[12.049, -6.957, 0.0], [0.0, 13.913, 0.0], [0.0, 0.0, 32.812]], "at_a_height_of_0.0_ang": ["Ar 0.000 0.000 0.000", "Ge -2.135 1.231 -1.282", "Ge -2.135 1.231 1.285", "Ge 2.137 1.231 -1.283", "Ge 2.137 1.230 1.284", "Ge 0.002 -2.467 -1.283", "Ge 0.002 -2.468 1.283", "Ge 0.000 2.339 -2.074", "Ge 0.001 2.338 2.076", "Ge -2.027 -1.173 -2.074", "Ge 2.029 -1.173 -2.074", "Ge 2.029 -1.174 2.073", "Ge -2.027 -1.174 2.075"], "at_the_reference": ["Ar 0.000 0.000 0.000", "Ge -0.002 2.504 0.893", "Ge -0.003 -0.003 -2.660", "Ge 2.168 -1.256 0.893", "Ge -2.171 -1.255 0.892", "Ge -0.003 2.389 -1.690", "Ge 2.066 1.191 1.699", "Ge 2.069 -1.200 -1.690", "Ge -2.069 1.191 1.698", "Ge -2.073 -1.199 -1.690", "Ge -0.001 -2.389 1.698"]}, "run_times": ["r²SCAN relaxation of the perfect crystal, in VASP (2 atoms): 169 s on 16 vCPUs (AMD EPYC).", "r²SCAN relaxation of a fault, with single points of it and of the perfect crystal, in VASP (20 atoms): 282 s on 32 vCPUs (AMD EPYC).", "a search of a guest's sites and forms on the learned potential PET-MAD (240 atoms): 187 s on 16 vCPUs (AMD EPYC).", "r²SCAN runs of the wide cell without a guest, in VASP, 2 runs (240 atoms): 783 to 3,998 s each on 32 vCPUs (AMD EPYC).", "r²SCAN relaxation and single point of a guest at one site, in VASP, 8 runs (241 atoms): 2,318 to 6,180 s each on 32 vCPUs (AMD EPYC, Intel Xeon).", "HSE06 single points on r²SCAN's structures, in VASP, 2 runs (241 atoms): 4,978 to 5,465 s each on 32 vCPUs (AMD EPYC, Intel Xeon).", "PBEsol search for the perfect crystal's volume, in VASP (2 atoms): 15 s on 16 vCPUs (AMD EPYC).", "PBEsol single points on r²SCAN's structures, in VASP, 2 runs (241 atoms): 583 to 693 s each on 32 vCPUs (AMD EPYC)."]}